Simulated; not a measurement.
{"formula": "FrNa2NbSe4", "space_group": "I-42m", "property": "orbital make-up of the electronic states", "method": {"name": "r²SCAN+rVV10, with Löwdin's projections of the states", "program": "our DFT code", "known_error": "In our tests on 61 crystals, our DFT code and VASP agreed within 0.05 eV on a centre and 1 point on a share nine times in ten, but another choice of orbitals often changes a share by 10 to 60% of itself, and typically moves a centre by 0.1 eV, or by 0.3 for an early metal's d and 0.7 for a metal's p."}, "notes": ["Our DFT code projects the states on free atoms' orbitals, made orthogonal by Löwdin's method, and our own script averages over energy, so counts and shares are approximate.", "A shell's centre is the mean energy of the middle 80% of its filled states, over all its element's atoms, and its marks are the means around their 10% and 90% points. Its count includes its share of the bonds, so a formally empty shell has one too.", "Energies are from the valence-band top, and states are counted down to −17 eV. A shell may have gaps between its marks, so its centre is a mean and needn't be a level. Weight in a distant band can pull a mark far out, and the centre too.", "The shares of the highest filled and the lowest empty state are means over any states that are degenerate with them. Those within 0.3 eV can differ, since a flatter band nearby can outweigh that state.", "The rest of the states lies in shells that aren't named, such as most elements' outer s, or in no orbital, as between the atoms. Most metals' empty p shells aren't projected on, so their neighbours' counts and shares take in part of that weight.", "These states are calculated without spin–orbit coupling, which would split Se 4p.", "The remaining notes are on the crystal's structure and ground state.", "Nearly all the compounds of Fr from which the hull is built are copies of like elements' compounds, so a missing competing phase is likelier than usual.", "The gap in r²SCAN+rVV10 is typically 20 to 30% too narrow, by our tests."], "values": {"filled_shells": {"Nb 4d": {"electrons_per_atom": 3.9, "centre_eV": null, "lower_mark_eV": null, "upper_mark_eV": -1.4}, "Se 4p": {"electrons_per_atom": 4.8, "centre_eV": -1.28, "lower_mark_eV": -2.3, "upper_mark_eV": -0.2}}, "shares_within_0.3_eV_of_the_valence_band_top_percent": {"Se 4p": 96, "Nb 4d": 1, "the rest": 3}, "shares_within_0.3_eV_of_the_conduction_band_bottom_percent": {"Nb 4d": 65, "Se 4p": 16, "the rest": 18}, "shares_of_the_highest_filled_state_percent": {"Se 4p": 99, "the rest": 1}, "shares_of_the_lowest_empty_state_percent": {"Nb 4d": 69, "Se 4p": 9, "the rest": 22}}, "structure": {"cell": {"a": 7.569, "c": 9.253}, "sites": [["Fr", "2a", 0, 0, 0], ["Na", "4d", 0, 0.5, 0.25], ["Nb", "2b", 0, 0, 0.5], ["Se", "8i", 0.1836, 0.1836, 0.35]], "relaxed_in": "r²SCAN+rVV10", "starting_structure": "a guess, made by putting other elements into another crystal's structure, with its cell estimated from like compounds, by learned potentials and a fit to DFT's volumes"}, "ground_state": {"method": "r²SCAN+rVV10", "program": "our DFT code", "energy_above_hull_meV_per_atom": 34, "magnetic_order": "none"}, "notes_on_the_results": {"notes": ["Part of Nb 4d lies far down, among the s bands, which pull its lower mark down to −6.4 eV, and can pull its centre too, which comes out at −1.97 eV, so neither is given as a value."]}, "run_times": {"this_property": ["Our DFT code, r²SCAN+rVV10 single point with density of states (8 atoms, 5×5×5 k-mesh, 11×11×11 k-mesh for the density of states): 39 s on 16 vCPUs (Intel Xeon)."]}}